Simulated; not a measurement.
{"formula": "CeLu3Ru3", "space_group": "R3m", "property": "Bader charges", "method": {"name": "r²SCAN, with Bader's analysis of the density", "program": "our DFT code", "known_error": "In our tests on over 100 crystals, our DFT code's and VASP's mean charges of an element differed by 0.01 e in the median, and by about 0.3 e at most, in perchlorates, where our DFT code's match a calculation with all the electrons."}, "notes": ["A Bader charge is not an oxidation state: in a salt it's usually smaller, and in an alloy it also counts how the atoms share the space.", "Our own script averages the atoms' charges, and gives any maximum of the density on a bond between two like atoms of a non-metal or metalloid to those atoms.", "Electrons between the atoms, as in an electride, count as an atom's unless the density has a maximum there.", "The remaining notes are on the crystal's structure and ground state.", "r²SCAN leaves the 4f electron of trivalent Ce at the Fermi level, which can make an insulator a metal. A partly filled 4f shell has several states in r²SCAN, and a calculation can end in one that is up to 0.1 eV per atom above the lowest."], "structure": {"cell": {"a": 9.256, "c": 5.855}, "sites": [["Ce", "3a", 0, 0, 0], ["Lu", "9b", 0.1367, 0.8633, 0.4637], ["Ru", "9b", 0.157, 0.843, 0.9467]], "relaxed_in": "r²SCAN", "starting_structure": "a guess, made by putting other elements into another crystal's structure, and relaxing or resizing it with learned potentials"}, "values": {"mean_charges_e": {"Ce": 0.91, "Lu": 1.36, "Ru": -1.66}, "mean_basin_volumes_Å3": {"Ce": 20.3, "Lu": 16.2, "Ru": 25.3}}, "ground_state": {"method": "r²SCAN", "program": "our DFT code", "energy_above_hull_meV_per_atom": 0, "magnetic_order": "none"}, "run_times": {"this_property": ["Our DFT code, r²SCAN single point with Bader charges (7 atoms, 9×9×9 k-mesh): 3.3 min on 4 vCPUs (Intel Xeon)."]}}